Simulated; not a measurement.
{"property": "local vibrational modes of a defect", "host": "hexagonal La₂O₃", "formula": "La2O3", "defect": "Hf on a site of La paired with an interstitial H", "symbol": "Hf_La–H_i", "charge": "+2", "space_group_of_the_host": "P-3m1", "series": ["Local modes of an interstitial H paired with another defect, in hexagonal La₂O₃", "Local modes of Hf_La–H_i in hexagonal La₂O₃, by charge", "Local modes of Hf_La–H_i(+2) across hosts"], "method": "Every value is calculated by DFT, and not measured, in the plane-wave PAW program VASP 6.6.1, and is in the meta-GGA r²SCAN unless it's under another method's name. The cell has 70 sites, on the lattice of r²SCAN in our DFT code, with one mean-value k-point, a cutoff of 500 eV and the PAW files H_GW, Hf_sv_GW, La_GW and O_GW_new. Its charge has a uniform background, and its forces no correction for that. Each run began with a rough one in PBEsol, from neutral atoms, whose mismatch in charge can set off a BRMIX warning there. The form and spin that it starts from were the lowest at this charge in HSE06, in a search of many sites, shapes and spins in our DFT code, on an earlier build, in which this charge is stable for some Fermi levels. That leaves out states whose carrier spreads into the host's bands. Such a search misses a lower form in about 4% of cases. r²SCAN relaxed that start, and moved the light atom (H#1) by ±0.02 Å along three axes. The other force constants began as the perfect supercell's in r²SCAN, with guessed springs for new bonds. Those that a local mode needs were then calculated, by further moves along it, until at least 95% of it lay along calculated moves. That analysis is by our own code. To compare methods, the screened hybrid HSE06 and the GGAs PBEsol and RPBE were each set to relax the defect in that cell, and to move it there along the highest of those modes, up to three (only the highest of a degenerate set), allowing for a small change in their shape. All keep that one lattice. Each method's own would change its values. A stretch's anharmonic levels solve Schrödinger's equation on r²SCAN's curve along that mode alone. That leaves out its coupling to bends, rotation and the neighbours' own motion, which matters most for H between two atoms or in a strong hydrogen bond. There is no dispersion term, spin–orbit coupling, temperature or zero-point expansion of the lattice.", "lab_check": "For modes of H, r²SCAN passed a check against 43 measured lines, mostly stretches, in Si, Ge, III–V and II–VI compounds and oxides. Taking the anharmonic fundamental where one is given, it was 3.3% off on average and 12% at worst, and its changes between defects in one host were 15% off, with the right sign in all 61 that were over 3%. Ten of those stretches have only a harmonic value, which was 5% too high on average. With the same anharmonic shifts, HSE06 was about 4% off (mostly too high), PBEsol 6% (mostly too low) and RPBE 3%. Over both H and heavier atoms, 45 isotope shifts were 4.6% off. Most of the measured lines were read in abstracts, reviews and tables, and no mode in a gap of the host's bands was among them.", "known_error": "In 95 defects in oxides, nitrides and other crystals with wide gaps, a cell of about twice this size changed local modes by 0.5% on average and 2.6% at most, but for one that relaxed otherwise. A 2×2×2 k-mesh changed those of about 120 defects by 0.2% on average and 3% at most. Harder PAW files at 950 eV changed 115 defects' modes by 0.5% on average and 7% at most. Moving every atom changed three defects' by at most 0.2%. A mode near a band's edge can count as local in one cell and not in another, and one can be missed if it's weakly localised, above all in a gap, or if it lies mostly on a displaced neighbour. Under 1,000 cm⁻¹ HSE06's values, which come from its forces, are now and then rough. ", "definitions": "A local mode here lies outside the perfect crystal's phonon bands (over 1% above their top, or in a gap and 2.5% clear of them), and has at least 30% of its kinetic energy on the light atoms and their neighbours. The defect's other atoms may have modes of their own, which are given apart, and only where they were calculated and lie over 2% above the bands. The point group is that of the atoms within about 3 Å of the defect, to 0.05 Å. Modes that it makes degenerate are given as one, at their mean, since the cell's shape and its k-points can split them, and can lower the point group too. Wavenumbers are harmonic unless they're called anharmonic, and are for each element's commonest isotope. Whether a mode shows in infrared absorption or Raman scattering isn't calculated. A light atom's force constants and own wavenumbers are with every other atom held, along its three principal axes, and aren't lines of a spectrum. Its quartiles are those of the wavenumbers among which its kinetic energy along that axis is shared once all atoms move. Inside the host's bands these are rough, since they rest mostly on the perfect crystal's force constants, and are no sharp lines. A small v is a vacancy.", "notes": ["In the run with a net spin of 2 μB the energy stopped changing before the density was self-consistent, so that energy is rough."], "structure_in_r²SCAN": {"shape": "One Hf lies 0.42 Å from a 7-fold site of La, with 5 O at 2.01 to 2.11 Å and 1 H at 2.51 Å. One H lies between the sites, with 1 O at 0.99 Å. Those two atoms are 2.51 Å apart. Of the host's other atoms, these have drawn together: O–La from 3.68 to 3.00 Å. Of the host's other atoms, these have drawn apart: La–O from 2.45 to 3.44 Å.", "point_group": "C1", "atoms_Å": {"H#1": "0.000 0.000 0.000", "O#2": "0.783 -0.077 -0.597", "Hf#3": "-1.509 -1.483 1.346", "La#4": "0.555 2.273 1.032", "La#5": "-1.537 1.115 -1.983", "O#6": "-1.304 0.479 0.938"}, "largest_force_left_eV/Å": 0.009}, "electrons_in_r²SCAN": {"net_spin_μB": 0, "least_gap_within_one_spin_at_the_k_point_eV": 4.25, "energies_of_other_net_spins_above_it_unrelaxed_eV": {"2 μB": 4.33}}, "top_of_the_host's_phonon_bands_in_r²SCAN": "552 cm⁻¹, from the force constants of a perfect cell of 120 sites. Those lack the long-range field of the longest longitudinal optical waves, which may lie higher, or in a gap. Without that field a gap among the optical bands can also close, and a mode in it then isn't listed.", "local_modes": [{"r²SCAN_wavenumber_cm⁻¹": 3178, "degeneracy": 1, "lies": "476% above the host's phonon bands", "motion": "It mainly stretches O#2–H#1.", "shares_of_its_kinetic_energy": {"H#1": 0.94, "O#2": 0.06}, "moves_for_a_longest_of_1": {"H#1": "-0.79 0.04 0.61", "O#2": "0.05 0.00 -0.04"}, "changes_of_bonds_with_those_moves": {"H#1–O#2": 1.06, "H#1–Hf#3": -0.78, "H#1–La#4": -0.11}, "direction_of_H#1's_move": "52° from the c axis", "isotopes_in_r²SCAN": [{"change": "D in place of H at H#1", "wavenumber_cm⁻¹": 2320, "shift_cm⁻¹": -858.6, "ratio_of_H's_to_D's": 1.37}, {"change": "¹⁸O in place of ¹⁶O at O#2", "wavenumber_cm⁻¹": 3167, "shift_cm⁻¹": -11.3}], "anharmonic_in_r²SCAN": {"fundamental_cm⁻¹": "not given, as the stretch pulls on the neighbours too hard for one coordinate to describe it, which makes its harmonic value rough too", "change_in_O#2–H#1_in_Å_and_energy_in_eV": ["-0.269 2.961", "-0.135 0.474", "0.000 0.000", "0.135 0.217", "0.269 0.589", "0.404 0.893", "0.538 1.078", "0.673 1.215"]}, "by_method_cm⁻¹": {"r²SCAN": 3178, "HSE06": 3260, "PBEsol": 2897, "RPBE": 3097}, "methods'_range_as_%_of_their_mean": 11.7}, {"r²SCAN_wavenumber_cm⁻¹": 1085, "degeneracy": 1, "lies": "97% above the host's phonon bands", "motion": "H#1 moves across its bond to O#2: a bend, or wag.", "shares_of_its_kinetic_energy": {"H#1": 0.98}, "moves_for_a_longest_of_1": {"H#1": "-0.21 -0.96 -0.19"}, "changes_of_bonds_with_those_moves": {"H#1–Hf#3": -0.6, "H#1–La#4": 0.98, "H#1–La#5": 0.14}, "direction_of_H#1's_move": "79° from the c axis", "isotopes_in_r²SCAN": [{"change": "D in place of H at H#1", "wavenumber_cm⁻¹": 779, "shift_cm⁻¹": -305.1, "ratio_of_H's_to_D's": 1.391}], "by_method_cm⁻¹": {"r²SCAN": 1085, "HSE06": 1121, "PBEsol": 1093, "RPBE": 1066}, "methods'_range_as_%_of_their_mean": 5.1}, {"r²SCAN_wavenumber_cm⁻¹": 913, "degeneracy": 1, "lies": "65% above the host's phonon bands", "motion": "H#1 moves across its bond to O#2: a bend, or wag.", "shares_of_its_kinetic_energy": {"H#1": 0.97}, "moves_for_a_longest_of_1": {"H#1": "0.57 -0.27 0.77"}, "changes_of_bonds_with_those_moves": {"H#1–Hf#3": -0.23, "H#1–La#4": -0.2, "H#1–La#5": 0.99}, "direction_of_H#1's_move": "39° from the c axis", "isotopes_in_r²SCAN": [{"change": "D in place of H at H#1", "no_value": "It then mixes with other modes, or no longer counts as local."}], "by_method_cm⁻¹": {"r²SCAN": 913, "HSE06": 968, "PBEsol": 951, "RPBE": 899}, "methods'_range_as_%_of_their_mean": 7.4}], "modes_above_the_bands_on_the_defect's_other_atoms": [{"r²SCAN_wavenumber_cm⁻¹": 666, "atom_with_the_largest_share": "O (27%), 4.4 Å from the nearest light atom, with Hf at 2.04 Å, La at 2.43 Å, La at 2.44 Å, La at 2.50 Å, O at 2.70 Å, O at 2.77 Å, O at 2.88 Å and O at 2.90 Å"}, {"r²SCAN_wavenumber_cm⁻¹": 564, "atom_with_the_largest_share": "O (35%), 1.7 Å from the nearest light atom, with H at 1.68 Å, Hf at 2.01 Å, La at 2.59 Å, O at 2.65 Å, La at 2.67 Å, O at 2.96 Å, O at 3.00 Å, La at 3.00 Å and O at 3.19 Å"}], "light_atoms_in_r²SCAN": [{"atom": "H#1", "neighbours_Å": {"O#2": 0.988, "Hf#3": 2.507, "La#4": 2.558, "La#5": 2.746}, "nearest_N_O_or_F_that_it_faces": "O#6, at 1.68 Å from it and 2.65 Å from O#2, with an angle of 168° at the H", "principal_axes": [{"axis": "-0.79 0.04 0.61", "force_constant_eV/Å²": 35.1, "own_wavenumber_cm⁻¹": 3076, "quartiles_cm⁻¹": [3180, 3180, 3180]}, {"axis": "-0.20 -0.96 -0.20", "force_constant_eV/Å²": 4.27, "own_wavenumber_cm⁻¹": 1073, "quartiles_cm⁻¹": [1080, 1080, 1080]}, {"axis": "0.58 -0.28 0.77", "force_constant_eV/Å²": 3.0, "own_wavenumber_cm⁻¹": 899, "quartiles_cm⁻¹": [910, 910, 910]}], "harmonic_zero_point_energy_saved_by_D_meV": 89}], "bonds_by_method_Å": {"H#1–O#2": {"r²SCAN": 0.988, "HSE06": 0.984, "PBEsol": 1.012, "RPBE": 0.996}, "H#1···O#6": {"r²SCAN": 1.676, "HSE06": 1.671, "PBEsol": 1.619, "RPBE": 1.676}}, "host_crystal": {"primitive_cell_Å": ["3.9352 0.0000 0.0000", "-1.9676 3.4080 0.0000", "0.0000 0.0000 6.1270"], "supercell_matrices": {"70 sites": [[2, -1, 0], [-1, -3, -1], [1, 3, -1]]}}, "run_times": ["r²SCAN relaxation, force constants and local modes, in VASP, in the small cell (71 atoms): 9,991 s on 16 vCPUs (Intel Xeon).", "HSE06 relaxation and displacements, in VASP, in the small cell (71 atoms): 4,056 s on 32 vCPUs (AMD EPYC).", "PBEsol relaxation and displacements, in VASP, in the small cell (71 atoms): 1,670 s on 16 vCPUs (AMD EPYC).", "RPBE relaxation and displacements, in VASP, in the small cell (71 atoms): 1,704 s on 16 vCPUs (Intel Xeon).", "r²SCAN single point at another spin, in VASP, in the small cell (71 atoms): 385 s on 16 vCPUs (AMD EPYC)."]}